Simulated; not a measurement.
{"series": "The (001) films of TaAs (TaAs type) whose faces are the two unlike sides of one cut, with the upper ending in Ta, with O on the upper face", "what_changes": "the thickness", "about": "These values are gathered from the members' own records, and the series may have further members that aren't given here. A pair of members is compared in the methods that have both. The methods disagree on it if two put it in opposite orders, each by more than any stated margin, and it's otherwise too close to tell if one is within that margin. Signs are counted likewise. A percentage is null where the mean size is within the margin. Agreement between methods doesn't show that they're right.", "quantities": [{"quantity": "the ballistic conductance per area along [010], in 1/(fΩ m²)", "methods_and_checks": ["Plane-wave DFT in VASP, for perfect, free-standing cuts through the crystal, relaxed in r²SCAN, and scaled to each other method's lattice. The cover has one atom in each repeat of the bare film, or 8.4 per nm². It's perfectly ordered, so it changes the bands but scatters nothing. Its atoms lie 3.4 Å apart, in rows that are 3.4 Å apart and run at 0° to [010] and 90° to [100]. PBEsol+SOC has spin–orbit coupling. Sizes are nominal. The ballistic conductance counts the open channels at 300 K, and isn't a resistivity. It hasn't been checked against measurements."], "members": [{"member": "0.59 nm, of Ta2As2O", "note": "Of the bare film. It has moments in r²SCAN, unlike the bulk in these runs. r²SCAN tends to overestimate a metal's moments, so they may be too large or spurious.", "r²SCAN": 0.527, "PBEsol": 0.569, "RPBE": 0.541, "PBEsol+SOC": 0.57}, {"member": "1.17 nm, of Ta4As4O", "note": "Of the bare film. A start with moments didn't settle or gave no result, so a lower magnetic state may be missed. Of the bare film. It has moments in r²SCAN, unlike the bulk in these runs. r²SCAN tends to overestimate a metal's moments, so they may be too large or spurious.", "r²SCAN": 0.297, "PBEsol": 0.328, "RPBE": 0.302, "PBEsol+SOC": 0.333}], "agreement": {"margin": 0.001, "all methods": {"on_each_member's_sign": {"agree": 2, "disagree": 0}, "on_each_pair's_order": {"agree": 1, "disagree": 0}}, "PBEsol against r²SCAN": {"on_each_member's_sign": {"agree": 2, "disagree": 0}, "on_each_pair's_order": {"agree": 1, "disagree": 0}, "mean_difference": 0.0365, "mean_absolute_difference_as_percent_of_the_mean_size": 8.9, "mean_absolute_difference_in_changes_between_members_as_percent_of_their_mean_size": 4.8}, "RPBE against r²SCAN": {"on_each_member's_sign": {"agree": 2, "disagree": 0}, "on_each_pair's_order": {"agree": 1, "disagree": 0}, "mean_difference": 0.0095, "mean_absolute_difference_as_percent_of_the_mean_size": 2.3, "mean_absolute_difference_in_changes_between_members_as_percent_of_their_mean_size": 3.9}, "PBEsol+SOC against r²SCAN": {"on_each_member's_sign": {"agree": 2, "disagree": 0}, "on_each_pair's_order": {"agree": 1, "disagree": 0}, "mean_difference": 0.0395, "mean_absolute_difference_as_percent_of_the_mean_size": 9.6, "mean_absolute_difference_in_changes_between_members_as_percent_of_their_mean_size": 3.0}}}, {"quantity": "the ballistic conductance per area along [100], in 1/(fΩ m²)", "methods_and_checks": ["Plane-wave DFT in VASP, for perfect, free-standing cuts through the crystal, relaxed in r²SCAN, and scaled to each other method's lattice. The cover has one atom in each repeat of the bare film, or 8.4 per nm². It's perfectly ordered, so it changes the bands but scatters nothing. Its atoms lie 3.4 Å apart, in rows that are 3.4 Å apart and run at 0° to [010] and 90° to [100]. PBEsol+SOC has spin–orbit coupling. Sizes are nominal. The ballistic conductance counts the open channels at 300 K, and isn't a resistivity. It hasn't been checked against measurements."], "members": [{"member": "0.59 nm, of Ta2As2O", "note": "Of the bare film. It has moments in r²SCAN, unlike the bulk in these runs. r²SCAN tends to overestimate a metal's moments, so they may be too large or spurious.", "r²SCAN": 0.352, "PBEsol": 0.392, "RPBE": 0.366, "PBEsol+SOC": 0.393}, {"member": "1.17 nm, of Ta4As4O", "note": "Of the bare film. A start with moments didn't settle or gave no result, so a lower magnetic state may be missed. Of the bare film. It has moments in r²SCAN, unlike the bulk in these runs. r²SCAN tends to overestimate a metal's moments, so they may be too large or spurious.", "r²SCAN": 0.299, "PBEsol": 0.315, "RPBE": 0.294, "PBEsol+SOC": 0.304}], "agreement": {"margin": 0.001, "all methods": {"on_each_member's_sign": {"agree": 2, "disagree": 0}, "on_each_pair's_order": {"agree": 1, "disagree": 0}}, "PBEsol against r²SCAN": {"on_each_member's_sign": {"agree": 2, "disagree": 0}, "on_each_pair's_order": {"agree": 1, "disagree": 0}, "mean_difference": 0.028, "mean_absolute_difference_as_percent_of_the_mean_size": 8.6, "mean_absolute_difference_in_changes_between_members_as_percent_of_their_mean_size": 45.3}, "RPBE against r²SCAN": {"on_each_member's_sign": {"agree": 2, "disagree": 0}, "on_each_pair's_order": {"agree": 1, "disagree": 0}, "mean_difference": 0.0045, "mean_absolute_difference_as_percent_of_the_mean_size": 2.9, "mean_absolute_difference_in_changes_between_members_as_percent_of_their_mean_size": 35.8}, "PBEsol+SOC against r²SCAN": {"on_each_member's_sign": {"agree": 2, "disagree": 0}, "on_each_pair's_order": {"agree": 1, "disagree": 0}, "mean_difference": 0.023, "mean_absolute_difference_as_percent_of_the_mean_size": 7.1, "mean_absolute_difference_in_changes_between_members_as_percent_of_their_mean_size": 67.9}}}, {"quantity": "the adsorption energy over half a molecule, in eV", "methods_and_checks": ["Plane-wave DFT in VASP, for perfect, free-standing cuts through the crystal, relaxed in r²SCAN, and scaled to each other method's lattice. The cover has one atom in each repeat of the bare film, or 8.4 per nm². It's perfectly ordered, so it changes the bands but scatters nothing. Its atoms lie 3.4 Å apart, in rows that are 3.4 Å apart and run at 0° to [010] and 90° to [100]. PBEsol+SOC has spin–orbit coupling. Sizes are nominal. The ballistic conductance counts the open channels at 300 K, and isn't a resistivity. It hasn't been checked against measurements."], "members": [{"member": "0.59 nm, of Ta2As2O", "note": "Of the bare film. It has moments in r²SCAN, unlike the bulk in these runs. r²SCAN tends to overestimate a metal's moments, so they may be too large or spurious.", "r²SCAN": -4.94, "PBEsol": -4.91, "RPBE": -4.47}, {"member": "1.17 nm, of Ta4As4O", "note": "Of the bare film. A start with moments didn't settle or gave no result, so a lower magnetic state may be missed. Of the bare film. It has moments in r²SCAN, unlike the bulk in these runs. r²SCAN tends to overestimate a metal's moments, so they may be too large or spurious.", "r²SCAN": -4.77, "PBEsol": -4.77, "RPBE": -4.34}], "agreement": {"margin": 0.03, "all methods": {"on_each_member's_sign": {"agree": 2, "disagree": 0}, "on_each_pair's_order": {"agree": 1, "disagree": 0}}, "PBEsol against r²SCAN": {"on_each_member's_sign": {"agree": 2, "disagree": 0}, "on_each_pair's_order": {"agree": 1, "disagree": 0}, "mean_difference": 0.015, "mean_absolute_difference_as_percent_of_the_mean_size": 0.3, "mean_absolute_difference_in_changes_between_members_as_percent_of_their_mean_size": 17.6}, "RPBE against r²SCAN": {"on_each_member's_sign": {"agree": 2, "disagree": 0}, "on_each_pair's_order": {"agree": 1, "disagree": 0}, "mean_difference": 0.45, "mean_absolute_difference_as_percent_of_the_mean_size": 9.3, "mean_absolute_difference_in_changes_between_members_as_percent_of_their_mean_size": 23.5}}}]}